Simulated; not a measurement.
{"property": "nucleation of a metal on a surface: a small cluster", "metal": "Rh", "atoms": 2, "substrate": "Si(110), with one H on each top Si atom", "series": ["Rh clusters on Si(110), with one H on each top Si atom, by the number of atoms", "Clusters of 2 atoms on Si(110), with one H on each top Si atom, by the metal", "Clusters of 2 Rh atoms, by the substrate"], "slab": "The slab was cut from the bulk crystal, with 5 atomic layers and an H-capped back. The lowest layer and its H are held. Its cell has 84 atoms.", "method": "Plane-wave PAW DFT, with a dipole correction, a 2×2 k-mesh shifted off Γ and 0.03 eV of Gaussian smearing, from which the energies are extrapolated to none. r²SCAN+rVV10 (cutoff 510 eV) chose the structures. PBEsol (510 eV) and rev-vdW-DF2 (510 eV) relaxed those again wherever they give a value, with no wider search. All are on r²SCAN+rVV10's lattice. HSE06+D3(BJ) (510 eV) gives single points on r²SCAN+rVV10's structures. In the DFT code each final energy had a search for lower electronic states with collinear spins, which doesn't try every magnetic order. There is no spin–orbit, zero-point or thermal term, and no vibrations were calculated. The free atom is in each method's lowest state, which needn't be the real atom's.", "search": "The learned potentials PET-MAD-S v1.6.0 and PET-OMat-S v1.0.0 (with D3) and a third one relaxed 486 random, grown and altered starts, some of them as deep as the lone adatom, and any that split or came within 4.3 Å of its periodic image was dropped. r²SCAN+rVV10 at 450 eV on a 1×1 k-mesh shifted off Γ began to relax 15 of their low structures, and went on with 8, of which 3 had the full settings. A potential also chose some of the relaxations' steps, but every structure here ends on DFT's own forces (at most 0.06 eV/Å, or 0.08 in the other relaxed methods). The lone adatom was relaxed from a structure that another search had found.", "definitions": "On the learned potentials most of this metal's clusters break bonds of this surface, so flat and heaped ones aren't compared. The energies are of the lowest structure that was met by relaxing clusters onto the surface, and include any reaction, so the binding against free atoms is only a lower bound. A positive binding is a gain.", "known_errors": "This method missed our own marks against measurements. In r²SCAN+rVV10, dimers' binding on metals had a median error of 47% (0.09 eV; always guessing the measured median gives 34%), too strong in 6 of 14, with the right sign in 10 of 11 changes over 0.1 eV. Lone atoms' binding, nearly all on metals, had a median error of 26% (0.53 eV; always guessing the measured median gives 15%), too strong in 21 of 26, with the right sign in 48 of 62 changes over 0.1 eV. Whether the flat cluster of six is the lower gave the observed wetting in 50 of 59 pairs, and wrongly said 'wets' in 9 and 'does not wet' in 0, while guessing that metals alone are wetted gets 50. No nitride, silica or passivated face was among these. A search of twice the effort from another seed, on 5 random pairs of this sort, ended over 0.1 eV lower for 3 of 10 structures and as much higher for 1 (by at most 0.6 eV, or 4% of that one's binding against free atoms).", "doubts": ["Some of these results are doubtful; see the notes after them."], "energies_eV": {"binding per atom, against lone adatoms": {"r²SCAN+rVV10": 0.29, "PBEsol": 0.3, "rev-vdW-DF2": 0.29, "HSE06+D3(BJ)": 0.28}, "energy per atom over the bulk metal": {"r²SCAN+rVV10": 0.87, "PBEsol": 0.54, "rev-vdW-DF2": 1.01}, "binding per atom, against free atoms": {"r²SCAN+rVV10": 4.92, "PBEsol": 6.13, "rev-vdW-DF2": 5.1, "HSE06+D3(BJ)": 4.6}}, "agreement_on_the_sign": {"binding per atom, against lone adatoms": "all 4 methods agree"}, "structures_in_r²SCAN+rVV10": {"surface_cell_ang": [[11.53, 0.0], [0.0, 10.87]], "lowest": {"shape": "a line", "raised_atoms": 0, "distances_between_neighbours_ang": [2.84], "each_atom's_nearest_in_the_slab_ang": ["Si 2.34, Si 2.45, Si 2.50, Si 2.50, Si 2.56, Si 2.58", "Si 2.34, Si 2.46, Si 2.48, Si 2.51, Si 2.56, Si 2.60"], "heights_over_the_clean_slab's_highest_atom_but_H_ang": [-3.8, -3.83], "largest_move_of_a_slab_atom_but_H_ang": 0.23, "atoms'_Hirshfeld_moments_muB": [0.4, 0.4], "moment_of_the_cell_muB": 2.0, "highest_filled_and_lowest_empty_level_on_the_mesh_from_the_vacuum_eV": [-4.57, -4.26], "binding_within_the_cluster_lifted_off_and_frozen_eV": 1.64, "binding_of_that_frozen_cluster_to_the_slab_eV": 8.19, "distance_to_its_periodic_image_ang": 9.4, "atoms_from_its_middle_ang": ["Rh -1.13 0.86 0.01", "Rh 1.13 -0.86 -0.01"], "nearest_slab_atoms_ang": ["Si 3.07 -2.17 -0.01", "Si -3.08 2.16 -0.01", "Si 0.99 2.10 -0.01", "Si -0.99 -2.11 0.00", "Si 0.97 0.71 -1.94", "Si -0.97 -0.72 1.94", "Si -0.97 -0.71 -1.93", "Si 0.95 0.71 1.93", "Si -1.03 3.42 0.00", "Si 1.02 -3.42 0.00", "Si -2.91 0.71 1.88", "Si 2.90 -0.72 1.88", "Si 2.92 -0.72 -1.90", "Si -2.92 0.72 -1.90"]}}, "states_in_HSE06+D3(BJ)": {"lowest": {"moment_of_the_cell_muB": 2.0, "highest_filled_and_lowest_empty_level_on_the_mesh_from_the_vacuum_eV": [-4.79, -4.09]}, "clean slab": {"band_edges_from_the_vacuum_on_a_2x2_mesh_through_Gamma_eV": [-5.05, -3.4]}}, "lone_adatom": {"binding_against_the_free_atom_eV": {"r²SCAN+rVV10": 4.63, "PBEsol": 5.83, "rev-vdW-DF2": 4.81, "HSE06+D3(BJ)": 4.32}, "in_r²SCAN+rVV10": {"each_atom's_nearest_in_the_slab_ang": ["Si 2.44, Si 2.44, Si 2.44, Si 2.47, Si 2.67, Si 2.67"], "heights_over_the_clean_slab's_highest_atom_but_H_ang": [-3.74], "largest_move_of_a_slab_atom_but_H_ang": 0.15, "atoms'_Hirshfeld_moments_muB": [0.4], "moment_of_the_cell_muB": 1.0, "highest_filled_and_lowest_empty_level_on_the_mesh_from_the_vacuum_eV": [-4.68, -4.49]}}, "free_atom's_unpaired_electrons": {"r²SCAN+rVV10": 3.0, "PBEsol": 3.0, "rev-vdW-DF2": 3.0, "HSE06+D3(BJ)": 3.0}, "bulk_metal_cohesive_energy_eV": {"r²SCAN+rVV10": 5.79, "PBEsol": 6.67, "rev-vdW-DF2": 6.11}, "clean_slab_in_r²SCAN+rVV10": {"band_edges_from_the_vacuum_on_a_2x2_mesh_through_Gamma_eV": [-4.82, -3.58]}, "notes_on_the_results": {"doubts": ["The lone adatom lies 3.7 Å below the slab's highest atom but H, and so in the surface or a hollow of it.", "An atom of the lowest cluster lies 3.8 Å below the slab's highest atom but H, and so in the surface or a hollow of it.", "The cluster that the energies use lies wholly beneath the slab's top layer, so they say nothing of how the metal binds to this surface or wets it.", "On the learned potentials, bonds of the slab parted under 100% of the clusters of four that were let down on it. Such structures are many, so a lower one may well have been missed, for the lone adatom too."]}, "run_times": ["relaxations with a learned potential, and not DFT, 3 runs (85 to 86 atoms): 5 to 14 s each on one shared H100.", "search for a cluster's structures on the learned potential PET-MAD-S v1.6.0, 2 runs (85 to 86 atoms): 432 to 1,079 s each on 8 vCPUs (AMD EPYC).", "search for a cluster's structures on the learned potential PET-OMat-S v1.0.0, 2 runs (85 to 86 atoms): 159 to 564 s each on 8 vCPUs (AMD EPYC, Intel Xeon).", "r²SCAN+rVV10 points of a first look at a cluster, in the DFT code, 9 runs (85 to 86 atoms): 129 to 290 s each on 8 vCPUs (AMD EPYC 9755, Intel Xeon).", "r²SCAN+rVV10 points of a first look at a cluster (first steps chosen on PET-MAD-S v1.6.0, corrected to them), in the DFT code, 4 runs (85 to 86 atoms): 107 to 212 s each on 8 vCPUs (AMD EPYC, AMD EPYC 9755, Intel Xeon).", "r²SCAN+rVV10 points of a first look at a cluster (first steps chosen on PET-OMat-S v1.0.0, corrected to them), in the DFT code, 3 runs (85 to 86 atoms): 106 to 219 s each on 8 vCPUs (AMD EPYC 9755, Intel Xeon).", "r²SCAN+rVV10 points that relax a cluster, in the DFT code, 3 runs (86 atoms): 43 to 103 s each on 8 vCPUs (AMD EPYC, AMD EPYC 9755, Intel Xeon).", "r²SCAN+rVV10 points that relax a cluster (first steps chosen on PET-MAD-S v1.6.0, corrected to them), in the DFT code (86 atoms): 88 s on 8 vCPUs (AMD EPYC 9755).", "r²SCAN+rVV10 points that relax a cluster, with the search for lower states (first steps chosen on PET-MAD-S v1.6.0, corrected to them), in the DFT code, 2 runs (85 to 86 atoms): 182 to 265 s each on 16 vCPUs (AMD EPYC, Intel Xeon 6975P-C).", "r²SCAN+rVV10 points that relax a cluster, with the search for lower states, in the DFT code, 2 runs (85 to 86 atoms): 229 to 441 s each on 16 vCPUs (AMD EPYC, Intel Xeon 6975P-C).", "search for a cluster's structures at the lone adatom's depth, on the learned potential PET-MAD-S v1.6.0, 2 runs (86 atoms): 110 to 120 s each on 16 vCPUs (AMD EPYC).", "search for a cluster's structures at the lone adatom's depth, on the learned potential PET-OMat-S v1.0.0, 2 runs (86 atoms): 69 to 83 s each on 16 vCPUs (AMD EPYC).", "r²SCAN+rVV10 points of a first look at a cluster (first steps chosen on PET-MAD-S v1.6.0, corrected to them), in the DFT code, 3 runs (86 atoms): 19 to 44 s each on one H100.", "r²SCAN+rVV10 points of a first look at a cluster (first steps chosen on PET-OMat-S v1.0.0, corrected to them), in the DFT code, 3 runs (86 atoms): 21 to 23 s each on one H100.", "r²SCAN+rVV10 points that relax a cluster (first steps chosen on PET-MAD-S v1.6.0, corrected to them), in the DFT code, 3 runs (86 atoms): 24 to 41 s each on one H100.", "r²SCAN+rVV10 points that relax a cluster, with the search for lower states (first steps chosen on PET-MAD-S v1.6.0, corrected to them), in the DFT code (86 atoms): 41 s on one H100.", "PBEsol points that relax a cluster, with the search for lower states (first steps chosen on PET-MAD-S v1.6.0, corrected to them), in the DFT code (86 atoms): 29 s on one H100.", "rev-vdW-DF2 points that relax a cluster, with the search for lower states (first steps chosen on PET-MAD-S v1.6.0, corrected to them), in the DFT code (86 atoms): 49 s on one H100.", "HSE06+D3(BJ) single point of a cluster on its slab, with the search for lower states, in the DFT code, 2 runs (85 to 86 atoms): 51 to 70 s each on one H100.", "r²SCAN+rVV10 single points of a cluster lifted off its slab, with the search for lower states, in the DFT code (2 atoms): 30 s on one H100.", "r²SCAN+rVV10 relaxation of a clean slab (84 atoms): 176 s on 16 vCPUs (AMD EPYC 9755).", "test of whether clusters break a slab's bonds, on the learned potential PET-MAD-S v1.6.0 (88 atoms): 175 s on 4 vCPUs (Intel Xeon).", "test of whether clusters break a slab's bonds, on the learned potential PET-OMat-S v1.0.0 (88 atoms): 141 s on 4 vCPUs (Intel Xeon).", "drawing of a cluster's random starts, 5 runs (85 to 87 atoms): 3 to 5 s each on 4 vCPUs (AMD EPYC).", "PBEsol relaxation of a clean slab, 2 runs (84 atoms): 14 to 69 s each on 16 vCPUs (Intel Xeon, Intel Xeon 6975P-C).", "PBEsol points that relax a cluster, with the search for lower states (first steps chosen on PET-MAD-S v1.6.0, corrected to them), in the DFT code (85 atoms): 102 s on 16 vCPUs (Intel Xeon).", "rev-vdW-DF2 relaxation of a clean slab, 2 runs (84 atoms): 18 to 80 s each on 16 vCPUs (AMD EPYC).", "rev-vdW-DF2 points that relax a cluster, with the search for lower states (first steps chosen on PET-MAD-S v1.6.0, corrected to them), in the DFT code (85 atoms): 105 s on 16 vCPUs (AMD EPYC).", "HSE06+D3(BJ) single point of a cluster on its slab, with the search for lower states, in the DFT code (85 atoms): 871 s on 32 vCPUs (AMD EPYC 9755).", "r²SCAN+rVV10 points that relax a cluster, with the search for lower states, in the DFT code (85 atoms): 20 s on one H100.", "PBEsol points that relax a cluster, with the search for lower states, in the DFT code (85 atoms): 14 s on one H100.", "rev-vdW-DF2 points that relax a cluster, with the search for lower states, in the DFT code (85 atoms): 21 s on one H100.", "r²SCAN+rVV10 single point of a clean slab, with the search for lower states, in the DFT code (84 atoms): 144 s on 16 vCPUs (AMD EPYC 9755).", "r²SCAN+rVV10 states of a free atom in the DFT code (1 atoms): 51 s on 8 vCPUs (AMD EPYC).", "r²SCAN+rVV10 relaxation of a bulk metal in the DFT code (1 atoms): 11 s on 8 vCPUs (AMD EPYC).", "r²SCAN+rVV10 single point of a clean slab, for its band edges, in the DFT code (84 atoms): 19 s on 32 vCPUs (AMD EPYC).", "PBEsol single point of a clean slab, with the search for lower states, in the DFT code (84 atoms): 36 s on 16 vCPUs (AMD EPYC).", "PBEsol states of a free atom in the DFT code (1 atoms): 18 s on 8 vCPUs (AMD EPYC).", "PBEsol relaxation of a bulk metal in the DFT code (1 atoms): 8 s on 8 vCPUs (AMD EPYC).", "rev-vdW-DF2 single point of a clean slab, with the search for lower states, in the DFT code (84 atoms): 111 s on 16 vCPUs (Intel Xeon).", "rev-vdW-DF2 states of a free atom in the DFT code (1 atoms): 38 s on 8 vCPUs (AMD EPYC).", "rev-vdW-DF2 relaxation of a bulk metal in the DFT code (1 atoms): 8 s on 8 vCPUs (AMD EPYC).", "HSE06+D3(BJ) single point of a clean slab, with the search for lower states, in the DFT code (84 atoms): 672 s on 32 vCPUs (AMD EPYC).", "HSE06+D3(BJ) states of a free atom in the DFT code (1 atoms): 57 s on 8 vCPUs (AMD EPYC).", "HSE06+D3(BJ) single point of a clean slab, for its band edges, in the DFT code (84 atoms): 44 s on 32 vCPUs (AMD EPYC 9755)."]}